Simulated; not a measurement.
{"material": "P6/mmm HfB₂(11-20) on P2₁/c Pb₂O₃(10-2)", "family": "metals on semiconductors and insulators", "design": {"substrate": "Pb2O3", "film": "HfB2", "fit": 1}, "method": "One abrupt interface between two stoichiometric slabs in vacuum, at 0 K, with the film strained to the substrate. Indices are on the axes of each space group's standard setting. Each crystal was relaxed beforehand in r²SCAN+rVV10 in VASP. The learned potential PET-MAD ranked its faces and endings, and with D3 chose the arrangement, and but for magnetic metals and some other magnets set the film's thinning and inner displacements and each slab's far face, which DFT holds as they are. r²SCAN+rVV10 in our DFT code (PAW, 480 eV, dipole correction) relaxed up to 6 Å on each side of the interface, and the same atoms of each slab alone, for up to three pairs of endings. The values are those of the pair with the highest work of separation less the cost of its two cuts, which is the potential's less what the bare slabs gain in DFT. Band edges are those of the unstrained bulk crystals in HSE06, plus any spin–orbit shift from r²SCAN in VASP, lined up by the atoms' potentials in each slab's middle, and followed to the interface along any field there.", "check_against_measurements": {"summary": "The barriers were compared with published measurements on 249 pairs, whatever face was measured and with a pair's two barriers related by its measured gap, and were 0.45 eV off for electrons and 0.53 for holes (root mean square), with the largest misses on wide gaps. Their differences between two substrates under one metal beat predicting none, though for electrons only narrowly without the gaps of over 5 eV, but those between two metals on one substrate didn't: they were 0.44 eV off against 0.38, though 70% of those measured at 0.2 eV or more had the right sign. The works were compared with those of 62 pairs, mostly from liquid drops on ceramics or glass and then raised by 28% (the median by which the solid metals' calculated surface energies exceed their liquids' measured surface tensions), and were 0.76 J/m² too high on average, most of all on nitrides, SiC and diamond, and their differences were worse than predicting none (1.04 against 0.54 J/m²). The dipole is unchecked. Where two metals' barriers were calculated to differ by 0.65 eV or more, the measured difference was typically a third of that, so a ranking of metals is the calculation's, and may not hold in real contacts. The 25 electron barriers that were calculated at 0.6 eV or less, with 1.5 eV or more for holes, were 0.5 eV too low on average. About a fifth of the library was added after this comparison: most of its magnets, ordered alloys and semimetals, every crystal of over 24 atoms, and those with Pr, Nd or a noble gas. Eleven electron barriers with those metals, seven of them Cr's, were then 0.77 eV off, or 0.43 without Cr on BN, which was 2.2 eV too low. Three more were stopped unfinished.", "properties": {"electron barrier": {"bar": "missed, with an error in a change of substrate of 0.63 eV, against a bar of 0.40 and 1.31 for predicting no change", "least_change_taken_as_resolved": "0.65 eV"}, "hole barrier": {"bar": "missed, with an error in a change of substrate of 0.80 eV, against a bar of 0.40 and 1.71 for predicting no change", "least_change_taken_as_resolved": "0.8 eV"}}, "failed": {"a barrier's change between two metals on one substrate": "an error of 0.44 eV, against a bar of 0.40 and 0.38 for predicting no change", "work of separation": "an error in a change of 1.04 J/m², against a bar of 0.45 and 0.54 for predicting no change"}}, "known_limit": "Against measurements of liquid metals on crystals with a gap, this method's works of separation did worse than predicting no change. They are those of ideal, clean faces, and can be many times the measured ones, above all on diamond, SiC and nitrides.", "warnings": ["Nothing tests how far the two crystals would react in time, or whether this interface could be grown. Other faces, endings or oxygen contents can give very different values."], "caution": "Some of these results are doubtful; see the notes after them.", "substrate": {"formula": "Pb2O3", "space_group": "P2_1/c", "lattice_lengths_A": [7.562, 5.659, 7.824], "face": "(10-2)", "cells_in_the_ending": 1, "outer_planes_before_relaxing": "Pb₂O₂, Pb₂O₄ at 0.8 Å, Pb₂O₄ at 1.9 Å, Pb₂O₂ at 2.6 Å", "on_the_relaxed_bare_face": "each element's outermost atom lies at a depth of 0.0 Å for O and 0.0 Å for Pb", "hse06_gap_eV": 1.99, "r2scan_rvv10_gap_without_spin_orbit_coupling_eV": 1.41, "spin_orbit_coupling_included": true, "bare_ionisation_energy_eV": 6.11, "bare_electron_affinity_eV": 4.12}, "film": {"formula": "HfB2", "space_group": "P6/mmm", "lattice_lengths_A": [3.133, 3.133, 3.475], "face": "(11-20)", "cells_in_the_ending": 1, "outer_planes_before_relaxing": "HfB₂, HfB₂ at 1.6 Å", "on_the_relaxed_bare_face": "each element's outermost atom lies at a depth of 0.0 Å for Hf and 0.1 Å for B", "note": "The lattice lengths are the unstrained crystal's, and the bare levels the strained film's.", "bare_work_function_eV": 4.63}, "fit": "4 cells of HfB₂(11-20) on 1 of Pb₂O₃(10-2), with [1-100] along [010], in 79.5 Å² and 216 atoms; the film is strained by +4.3% and +1.1% in the plane and −0.3% along its normal", "values": {"electron_barrier_eV": 0.21, "hole_barrier_eV": 1.78, "work_of_separation_J_per_m2": 4.54, "shortest_distance_across_A": 1.45, "interface_dipole_eV": 0.31}, "standard_errors": {}, "definitions": {"electron_barrier_eV": "The substrate's conduction edge less the Fermi level.", "hole_barrier_eV": "The Fermi level less the substrate's valence edge.", "work_of_separation_J_per_m2": "The energy to part the interface into two relaxed slabs, with the film still strained.", "shortest_distance_across_A": "The shortest distance between an atom of the substrate and one of the film.", "interface_dipole_eV": "How far joining raises the film's levels against the substrate's, from where a common vacuum level puts them."}, "search": ["the learned potential PET-MAD, with D3's dispersion, relaxed 32 placings, and has a work of separation of 4.57 J/m² for this one", "Pb₂O₃ ends, before relaxing and in one cell of its face, in Pb₂O₂, Pb₂O₄ at 0.8 Å, Pb₂O₄ at 1.9 Å, Pb₂O₂ at 2.6 Å", "HfB₂ ends, before relaxing and in one cell of its face, in HfB₂, HfB₂ at 1.6 Å"], "other_endings": [], "bonding": "shortest distance across 1.45 Å (B–O, the film's atom first); contacts within 1.17 times their covalent radii and 0.7 Å of both atoms' shortest: B–O 5.0 per nm² at 1.45–1.46 Å, Hf–O 7.5 per nm² at 1.91–2.15 Å", "structure": {"cell_A": [[5.659, 0.0, 0.0], [0.0, 14.047, 0.0], [0.0, 0.0, 50.4]], "symbols": "O O Pb Pb O O Pb Pb O O O O Pb Pb O O Pb Pb O O O O Pb Pb O O Pb Pb O O O O Pb Pb O O Pb Pb O O O O Pb Pb O O Pb Pb O O O O Pb Pb O O Pb Pb O O O O Pb Pb O O Pb Pb O O O O Pb Pb O O Pb Pb O O O O Pb Pb O O Pb Pb O O O O Pb Pb O O Pb Pb O O O O Pb Pb O O Pb Pb O O O O Pb Pb O O Pb Pb O O Hf B B Hf B B Hf B B Hf B B Hf B B Hf B B Hf B B Hf B B Hf B B Hf B B Hf B B Hf B B Hf B B Hf B B Hf B B Hf B B Hf B B Hf B B Hf B B Hf B B Hf B B Hf B B Hf B B Hf B B Hf B B Hf B B Hf B B Hf B B Hf B B Hf B B Hf B B Hf B B", "substrate_atoms": 120, "positions_from_the_learned_potential_A": [[2.27, 9.86, 7.56], [0.56, 2.83, 7.56], [1.36, 12.48, 7.57], [1.47, 5.46, 7.57], [3.52, 12.43, 8.21], [4.97, 5.41, 8.21], [4.4, 3.39, 8.45], [4.09, 10.41, 8.45], [5.06, 8.5, 8.46], [3.43, 1.47, 8.46], [0.34, 11.11, 9.18], [2.49, 4.09, 9.18], [1.53, 2.01, 9.32], [1.3, 9.03, 9.32], [2.02, 7.03, 9.23], [0.81, 0.0, 9.23], [4.2, 6.82, 9.93], [4.28, 13.84, 9.92], [3.08, 9.96, 10.3], [5.4, 2.93, 10.3], [2.45, 1.87, 11.34], [0.38, 8.89, 11.34], [1.36, 5.01, 11.54], [1.46, 12.04, 11.54], [3.56, 4.78, 12.15], [4.93, 11.81, 12.15], [4.22, 9.82, 12.18], [4.27, 2.8, 12.18], [5.16, 0.82, 12.4], [3.32, 7.84, 12.39], [0.52, 3.42, 13.09], [2.31, 10.44, 13.09], [1.44, 8.44, 13.3], [1.39, 1.42, 13.3], [2.11, 13.48, 13.37], [0.72, 6.46, 13.37], [4.3, 13.27, 13.99], [4.19, 6.24, 13.99], [3.21, 2.41, 14.08], [5.28, 9.43, 14.08], [2.45, 8.33, 15.26], [0.38, 1.31, 15.26], [1.36, 11.52, 15.35], [1.47, 4.49, 15.35], [3.55, 11.3, 15.97], [4.94, 4.28, 15.97], [4.22, 2.29, 16.05], [4.27, 9.32, 16.05], [5.14, 7.32, 16.25], [3.35, 0.29, 16.25], [0.52, 9.91, 16.97], [2.31, 2.89, 16.97], [1.44, 0.89, 17.17], [1.39, 7.91, 17.17], [2.11, 5.93, 17.24], [0.72, 12.95, 17.24], [4.3, 5.71, 17.87], [4.19, 12.74, 17.87], [3.21, 8.9, 17.96], [5.28, 1.88, 17.96], [2.45, 0.78, 19.14], [0.38, 7.8, 19.14], [1.36, 3.96, 19.23], [1.47, 10.99, 19.23], [3.55, 3.75, 19.85], [4.94, 10.77, 19.85], [4.22, 8.79, 19.92], [4.27, 1.76, 19.92], [5.14, 13.81, 20.13], [3.35, 6.79, 20.13], [0.52, 2.36, 20.84], [2.31, 9.38, 20.84], [1.44, 7.38, 21.05], [1.39, 0.36, 21.05], [2.11, 12.42, 21.12], [0.72, 5.4, 21.12], [4.3, 12.2, 21.74], [4.19, 5.18, 21.74], [3.21, 1.35, 21.83], [5.28, 8.37, 21.83], [2.45, 7.27, 23.01], [0.38, 0.25, 23.01], [1.36, 10.46, 23.1], [1.47, 3.43, 23.1], [3.55, 10.24, 23.73], [4.94, 3.22, 23.73], [4.22, 1.23, 23.8], [4.27, 8.26, 23.8], [5.14, 6.26, 24.0], [3.35, 13.28, 24.0], [0.58, 8.87, 24.71], [2.24, 1.85, 24.71], [1.43, 13.79, 24.86], [1.4, 6.76, 24.86], [2.01, 4.75, 25.25], [0.82, 11.77, 25.25], [4.24, 4.61, 25.73], [4.24, 11.64, 25.73], [3.24, 7.7, 25.71], [5.25, 0.67, 25.71], [2.18, 0.18, 26.92], [0.65, 7.21, 26.93], [1.41, 2.55, 26.69], [1.42, 9.57, 26.69], [3.45, 2.95, 27.39], [5.04, 9.98, 27.39], [4.18, 7.79, 27.82], [4.31, 0.77, 27.82], [4.93, 12.6, 28.05], [3.56, 5.57, 28.05], [0.98, 0.36, 29.64], [1.86, 7.38, 29.64], [1.37, 5.67, 28.37], [1.46, 12.69, 28.36], [0.36, 9.33, 30.87], [2.47, 2.32, 30.87], [4.3, 10.9, 29.35], [4.2, 3.88, 29.34], [2.45, 12.52, 30.91], [0.38, 5.51, 30.91], [4.25, 3.88, 42.84], [2.31, 5.63, 42.78], [0.52, 5.63, 42.78], [1.42, 3.88, 41.3], [5.19, 5.63, 41.29], [3.3, 5.63, 41.3], [4.25, 3.88, 39.74], [2.37, 5.63, 39.72], [0.46, 5.63, 39.72], [1.42, 3.88, 38.17], [5.2, 5.64, 38.17], [3.29, 5.64, 38.17], [4.25, 3.88, 36.63], [2.36, 5.64, 36.61], [0.47, 5.64, 36.61], [1.42, 3.88, 35.06], [5.2, 5.64, 35.06], [3.28, 5.64, 35.06], [4.25, 3.88, 33.55], [2.36, 5.64, 33.45], [0.46, 5.64, 33.51], [1.42, 3.88, 31.86], [5.12, 5.61, 32.02], [3.37, 5.55, 32.0], [4.25, 7.39, 42.84], [2.31, 9.15, 42.78], [0.52, 9.15, 42.78], [1.42, 7.39, 41.3], [5.19, 9.15, 41.29], [3.3, 9.15, 41.3], [4.25, 7.39, 39.74], [2.37, 9.14, 39.72], [0.46, 9.15, 39.72], [1.42, 7.39, 38.17], [5.2, 9.15, 38.17], [3.29, 9.15, 38.17], [4.24, 7.39, 36.62], [2.36, 9.14, 36.62], [0.47, 9.14, 36.61], [1.42, 7.39, 35.04], [5.21, 9.13, 35.05], [3.28, 9.14, 35.07], [4.22, 7.39, 33.47], [2.36, 9.15, 33.46], [0.46, 9.14, 33.5], [1.52, 7.43, 31.51], [5.12, 9.18, 32.0], [3.37, 9.2, 32.04], [4.25, 10.9, 42.84], [2.31, 12.66, 42.78], [0.52, 12.66, 42.78], [1.42, 10.9, 41.3], [5.19, 12.66, 41.29], [3.3, 12.66, 41.3], [4.25, 10.9, 39.74], [2.37, 12.66, 39.72], [0.46, 12.66, 39.72], [1.42, 10.9, 38.17], [5.2, 12.66, 38.17], [3.29, 12.66, 38.17], [4.25, 10.9, 36.63], [2.37, 12.66, 36.61], [0.47, 12.66, 36.61], [1.42, 10.9, 35.06], [5.21, 12.66, 35.06], [3.29, 12.67, 35.06], [4.24, 10.9, 33.55], [2.38, 12.67, 33.51], [0.48, 12.66, 33.44], [1.42, 10.9, 31.86], [5.12, 12.57, 32.0], [3.37, 12.63, 32.02], [4.25, 0.37, 42.84], [2.31, 2.12, 42.78], [0.52, 2.12, 42.78], [1.42, 0.37, 41.3], [5.19, 2.12, 41.29], [3.3, 2.12, 41.3], [4.25, 0.37, 39.74], [2.37, 2.12, 39.72], [0.46, 2.12, 39.72], [1.42, 0.37, 38.17], [5.2, 2.12, 38.17], [3.29, 2.12, 38.17], [4.25, 0.37, 36.61], [2.37, 2.12, 36.61], [0.47, 2.12, 36.62], [1.42, 0.37, 35.04], [5.21, 2.12, 35.06], [3.29, 2.11, 35.05], [4.27, 0.37, 33.47], [2.38, 2.12, 33.5], [0.48, 2.12, 33.46], [1.33, 0.4, 31.51], [5.12, 2.18, 32.04], [3.37, 2.16, 32.0]], "relaxed_positions_A": [[2.27, 9.86, 7.56], [0.56, 2.83, 7.56], [1.36, 12.48, 7.57], [1.47, 5.46, 7.57], [3.52, 12.43, 8.21], [4.97, 5.41, 8.21], [4.4, 3.39, 8.45], [4.09, 10.41, 8.45], [5.06, 8.5, 8.46], [3.43, 1.47, 8.46], [0.34, 11.11, 9.18], [2.49, 4.09, 9.18], [1.53, 2.01, 9.32], [1.3, 9.03, 9.32], [2.02, 7.03, 9.23], [0.81, 0.0, 9.23], [4.2, 6.82, 9.93], [4.28, 13.84, 9.92], [3.08, 9.96, 10.3], [5.4, 2.93, 10.3], [2.45, 1.87, 11.34], [0.38, 8.89, 11.34], [1.36, 5.01, 11.54], [1.46, 12.04, 11.54], [3.56, 4.78, 12.15], [4.93, 11.81, 12.15], [4.22, 9.82, 12.18], [4.27, 2.8, 12.18], [5.16, 0.82, 12.4], [3.32, 7.84, 12.39], [0.52, 3.42, 13.09], [2.31, 10.44, 13.09], [1.44, 8.44, 13.3], [1.39, 1.42, 13.3], [2.11, 13.48, 13.37], [0.72, 6.46, 13.37], [4.3, 13.27, 13.99], [4.19, 6.24, 13.99], [3.21, 2.41, 14.08], [5.28, 9.43, 14.08], [2.45, 8.33, 15.26], [0.38, 1.31, 15.26], [1.36, 11.52, 15.35], [1.47, 4.49, 15.35], [3.55, 11.3, 15.97], [4.94, 4.28, 15.97], [4.22, 2.29, 16.05], [4.27, 9.32, 16.05], [5.14, 7.32, 16.25], [3.35, 0.29, 16.25], [0.52, 9.91, 16.97], [2.31, 2.89, 16.97], [1.44, 0.89, 17.17], [1.39, 7.91, 17.17], [2.11, 5.93, 17.24], [0.72, 12.95, 17.24], [4.3, 5.71, 17.87], [4.19, 12.74, 17.87], [3.21, 8.9, 17.96], [5.28, 1.88, 17.96], [2.45, 0.78, 19.14], [0.38, 7.8, 19.14], [1.36, 3.96, 19.23], [1.47, 10.99, 19.23], [3.55, 3.75, 19.85], [4.94, 10.77, 19.85], [4.22, 8.79, 19.92], [4.27, 1.76, 19.92], [5.14, 13.81, 20.13], [3.35, 6.79, 20.13], [0.52, 2.36, 20.84], [2.31, 9.38, 20.84], [1.44, 7.38, 21.05], [1.39, 0.36, 21.05], [2.11, 12.42, 21.12], [0.72, 5.4, 21.12], [4.3, 12.2, 21.74], [4.19, 5.18, 21.74], [3.21, 1.35, 21.83], [5.28, 8.37, 21.83], [2.45, 7.27, 23.01], [0.38, 0.25, 23.01], [1.36, 10.46, 23.1], [1.47, 3.43, 23.1], [3.55, 10.24, 23.73], [4.94, 3.22, 23.73], [4.22, 1.23, 23.8], [4.27, 8.26, 23.8], [5.14, 6.26, 24.0], [3.35, 13.28, 24.0], [0.6, 8.88, 24.67], [2.23, 1.85, 24.68], [1.43, 13.79, 24.86], [1.4, 6.77, 24.86], [2.03, 4.76, 25.19], [0.8, 11.79, 25.19], [4.23, 4.64, 25.82], [4.26, 11.66, 25.82], [3.25, 7.68, 25.7], [5.24, 0.65, 25.7], [2.21, 0.19, 26.88], [0.62, 7.21, 26.88], [1.41, 2.51, 26.72], [1.42, 9.53, 26.72], [3.42, 2.98, 27.38], [5.07, 10.01, 27.38], [4.16, 7.83, 27.89], [4.33, 0.81, 27.89], [4.92, 12.64, 27.96], [3.57, 5.62, 27.96], [1.07, 0.39, 29.54], [1.77, 7.41, 29.54], [1.36, 5.66, 28.31], [1.47, 12.69, 28.31], [0.37, 9.33, 30.84], [2.47, 2.31, 30.84], [4.36, 10.97, 29.43], [4.13, 3.95, 29.43], [2.44, 12.51, 30.88], [0.39, 5.49, 30.88], [4.25, 3.87, 42.81], [2.31, 5.63, 42.75], [0.52, 5.63, 42.75], [1.42, 3.87, 41.27], [5.19, 5.63, 41.27], [3.3, 5.63, 41.27], [4.25, 3.87, 39.71], [2.37, 5.63, 39.69], [0.46, 5.63, 39.69], [1.42, 3.87, 38.14], [5.2, 5.63, 38.14], [3.29, 5.63, 38.14], [4.25, 3.87, 36.6], [2.37, 5.63, 36.58], [0.46, 5.63, 36.58], [1.42, 3.87, 35.05], [5.2, 5.64, 35.02], [3.28, 5.63, 35.02], [4.25, 3.86, 33.49], [2.34, 5.64, 33.42], [0.45, 5.62, 33.48], [1.43, 3.87, 31.84], [5.12, 5.62, 31.98], [3.37, 5.55, 31.96], [4.25, 7.38, 42.81], [2.31, 9.14, 42.75], [0.52, 9.14, 42.75], [1.42, 7.38, 41.27], [5.19, 9.14, 41.27], [3.3, 9.14, 41.27], [4.25, 7.38, 39.71], [2.37, 9.14, 39.69], [0.46, 9.14, 39.69], [1.42, 7.38, 38.14], [5.2, 9.14, 38.14], [3.29, 9.14, 38.14], [4.24, 7.38, 36.58], [2.37, 9.13, 36.58], [0.46, 9.14, 36.58], [1.42, 7.38, 35.02], [5.2, 9.13, 35.02], [3.28, 9.14, 35.03], [4.21, 7.38, 33.4], [2.34, 9.13, 33.43], [0.45, 9.15, 33.48], [1.46, 7.44, 31.43], [5.11, 9.16, 31.97], [3.35, 9.19, 32.0], [4.25, 10.89, 42.81], [2.31, 12.65, 42.75], [0.52, 12.65, 42.75], [1.42, 10.89, 41.27], [5.19, 12.65, 41.27], [3.3, 12.65, 41.27], [4.25, 10.9, 39.71], [2.37, 12.65, 39.69], [0.46, 12.65, 39.69], [1.42, 10.9, 38.14], [5.2, 12.65, 38.14], [3.29, 12.65, 38.14], [4.25, 10.9, 36.6], [2.37, 12.66, 36.58], [0.47, 12.66, 36.58], [1.42, 10.9, 35.05], [5.21, 12.65, 35.02], [3.29, 12.67, 35.02], [4.24, 10.89, 33.49], [2.38, 12.65, 33.48], [0.49, 12.66, 33.42], [1.41, 10.9, 31.84], [5.12, 12.57, 31.96], [3.37, 12.64, 31.98], [4.25, 0.36, 42.81], [2.31, 2.12, 42.75], [0.52, 2.11, 42.75], [1.42, 0.36, 41.27], [5.19, 2.11, 41.27], [3.3, 2.11, 41.27], [4.25, 0.36, 39.71], [2.37, 2.11, 39.69], [0.46, 2.12, 39.69], [1.42, 0.36, 38.14], [5.2, 2.12, 38.14], [3.29, 2.12, 38.14], [4.25, 0.36, 36.58], [2.37, 2.11, 36.58], [0.47, 2.11, 36.58], [1.41, 0.36, 35.02], [5.22, 2.11, 35.03], [3.3, 2.1, 35.02], [4.28, 0.36, 33.4], [2.38, 2.13, 33.48], [0.5, 2.11, 33.43], [1.38, 0.41, 31.43], [5.14, 2.16, 32.0], [3.38, 2.14, 31.97]], "largest_force_eV_per_A": 0.038}, "notes_on_the_results": {"warnings": ["The joined cell has rearranged, moving an atom of O in Pb₂O₃ by 3.3 Å, and another search could end elsewhere.", "The crystals have begun to react or mix, and the values include that. These atoms have lost at least half of their shortest bonds to their own crystal, and are bonded to the other: 2 O of Pb₂O₃ (from Pb to Hf) and 2 O of Pb₂O₃ (from Pb to B)."]}, "run_times": ["structure search with the learned potential PET-MAD and D3 (216 atoms): 583 s on 16 vCPUs (AMD EPYC).", "r²SCAN+rVV10 potentials and edges of a bulk crystal in our DFT code (20 atoms): 25 s on 16 vCPUs (Intel Xeon).", "HSE06 band edges of a bulk crystal in our DFT code (20 atoms): 13 s on 60 vCPUs (AMD EPYC).", "r²SCAN+rVV10 relaxation of a slab in our DFT code, 3 runs (96 to 216 atoms): 109 to 1,056 s each on 16 vCPUs (AMD EPYC, Intel Xeon).", "r²SCAN+rVV10 single point of a slab in our DFT code, 3 runs (96 to 216 atoms): 55 to 488 s each on 16 vCPUs (AMD EPYC, Intel Xeon)."]}